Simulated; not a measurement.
{"series": "Sb clusters on Pt(111)", "what_changes": "the number of atoms", "about": "These values are gathered from the members' own records, and the series may have further members that aren't given here. A pair of members is compared in the methods that have both. The methods disagree on it if two put it in opposite orders, each by more than any stated margin, and it's otherwise too close to tell if one is within that margin. Signs are counted likewise. A percentage is null where the mean size is within the margin. Agreement between methods doesn't show that they're right.", "quantities": [{"quantity": "binding of the last atom, against a lone adatom, in eV", "methods_and_checks": ["Slab DFT in our DFT code, on the lowest flat and heaped clusters that a search with learned potentials and DFT found. Each semilocal method relaxed those, and any hybrid's or VASP's values are single points. A positive binding is a gain. One that breaks or much stretches a bond of the slab counts as reacted, and is used only where no other was found, or where most clusters react. A cluster is heaped if an atom sits on top of others, or stands over 1.2 Å above one and clearly further from the slab, so an upright one counts. Any other is called flat, and can be tilted, puckered or even three-dimensional. Either may be a saddle. This method missed our own marks against measurements. In r²SCAN+rVV10, dimers' binding on metals had a median error of 47% (0.09 eV; always guessing the measured median gives 34%), too strong in 6 of 14, with the right sign in 10 of 11 changes over 0.1 eV. Lone atoms' binding, nearly all on metals, had a median error of 26% (0.53 eV; always guessing the measured median gives 15%), too strong in 21 of 26, with the right sign in 48 of 62 changes over 0.1 eV. Whether the flat cluster of six is the lower gave the observed wetting in 50 of 59 pairs, and wrongly said 'wets' in 9 and 'does not wet' in 0, while guessing that metals alone are wetted gets 50. No nitride, silica or passivated face was among these. The search can miss a form's lowest cluster, and the slab, its mesh or a sheet's cell can be too small. A search of twice the effort from another seed, on 25 random pairs whose surface mostly stays intact, ended over 0.1 eV lower for 8 of 129 structures and as much higher for 1 (by at most 1.2 eV, or 11% of that one's binding against free atoms). It found 6 forms that the first hadn't, and missed 3. With a denser mesh (and a metal one layer thicker) or a wider sheet, the binding per atom of 12 clusters of four against free atoms moved by at most 0.09 eV (2%). Heaped less flat moved by at most 0.11 eV (10% of its mean size), but for one case whose new search missed the lowest heap, by 2.0 eV."], "members": [{"member": "2 atoms", "note": "Its own record lists doubts.", "r²SCAN+rVV10": -0.52, "RPBE": -0.47, "PBEsol": -0.44}, {"member": "3 atoms", "note": "Its own record lists doubts.", "r²SCAN+rVV10": -0.47, "PBEsol": -0.44}, {"member": "4 atoms", "note": "Its own record lists doubts.", "r²SCAN+rVV10": -0.73, "PBEsol": -0.64}, {"member": "5 atoms", "note": "Its own record lists doubts.", "r²SCAN+rVV10": -0.69, "PBEsol": -0.63}, {"member": "6 atoms", "note": "Its own record lists doubts.", "r²SCAN+rVV10": -0.89, "RPBE": -0.89, "PBEsol": -0.77}], "agreement": {"margin": 0.05, "all methods": {"on_each_member's_sign": {"agree": 5, "disagree": 0}, "on_each_pair's_order": {"agree": 8, "disagree": 0, "too_close_to_tell": 2}}, "PBEsol against r²SCAN+rVV10": {"on_each_member's_sign": {"agree": 5, "disagree": 0}, "on_each_pair's_order": {"agree": 8, "disagree": 0, "too_close_to_tell": 2}, "mean_difference": 0.076, "mean_absolute_difference_as_percent_of_the_mean_size": 11.5, "mean_absolute_difference_in_changes_between_members_as_percent_of_their_mean_size": 20.0}, "RPBE against r²SCAN+rVV10": {"on_each_member's_sign": {"agree": 2, "disagree": 0}, "on_each_pair's_order": {"agree": 1, "disagree": 0}, "mean_difference": 0.025, "mean_absolute_difference_as_percent_of_the_mean_size": 3.5, "mean_absolute_difference_in_changes_between_members_as_percent_of_their_mean_size": 13.5}}}, {"quantity": "heaped less flat, for the whole cluster (positive if flat is lower), in eV", "methods_and_checks": ["Slab DFT in our DFT code, on the lowest flat and heaped clusters that a search with learned potentials and DFT found. Each semilocal method relaxed those, and any hybrid's or VASP's values are single points. A positive binding is a gain. One that breaks or much stretches a bond of the slab counts as reacted, and is used only where no other was found, or where most clusters react. A cluster is heaped if an atom sits on top of others, or stands over 1.2 Å above one and clearly further from the slab, so an upright one counts. Any other is called flat, and can be tilted, puckered or even three-dimensional. Either may be a saddle. This method missed our own marks against measurements. In r²SCAN+rVV10, dimers' binding on metals had a median error of 47% (0.09 eV; always guessing the measured median gives 34%), too strong in 6 of 14, with the right sign in 10 of 11 changes over 0.1 eV. Lone atoms' binding, nearly all on metals, had a median error of 26% (0.53 eV; always guessing the measured median gives 15%), too strong in 21 of 26, with the right sign in 48 of 62 changes over 0.1 eV. Whether the flat cluster of six is the lower gave the observed wetting in 50 of 59 pairs, and wrongly said 'wets' in 9 and 'does not wet' in 0, while guessing that metals alone are wetted gets 50. No nitride, silica or passivated face was among these. The search can miss a form's lowest cluster, and the slab, its mesh or a sheet's cell can be too small. A search of twice the effort from another seed, on 25 random pairs whose surface mostly stays intact, ended over 0.1 eV lower for 8 of 129 structures and as much higher for 1 (by at most 1.2 eV, or 11% of that one's binding against free atoms). It found 6 forms that the first hadn't, and missed 3. With a denser mesh (and a metal one layer thicker) or a wider sheet, the binding per atom of 12 clusters of four against free atoms moved by at most 0.09 eV (2%). Heaped less flat moved by at most 0.11 eV (10% of its mean size), but for one case whose new search missed the lowest heap, by 2.0 eV."], "members": [{"member": "3 atoms", "note": "Its own record lists doubts.", "r²SCAN+rVV10": 3.07, "PBEsol": 2.88}, {"member": "4 atoms", "note": "Its own record lists doubts.", "r²SCAN+rVV10": 3.0, "PBEsol": 2.81}, {"member": "5 atoms", "note": "Its own record lists doubts.", "r²SCAN+rVV10": 2.69, "RPBE": 2.14, "PBEsol": 2.34}, {"member": "6 atoms", "note": "Its own record lists doubts.", "r²SCAN+rVV10": 4.8, "RPBE": 3.67, "PBEsol": 4.53}], "agreement": {"margin": 0.05, "all methods": {"on_each_member's_sign": {"agree": 4, "disagree": 0}, "on_each_pair's_order": {"agree": 6, "disagree": 0}}, "PBEsol against r²SCAN+rVV10": {"on_each_member's_sign": {"agree": 4, "disagree": 0}, "on_each_pair's_order": {"agree": 6, "disagree": 0}, "mean_difference": -0.25, "mean_absolute_difference_as_percent_of_the_mean_size": 7.4, "mean_absolute_difference_in_changes_between_members_as_percent_of_their_mean_size": 8.8}, "RPBE against r²SCAN+rVV10": {"on_each_member's_sign": {"agree": 2, "disagree": 0}, "on_each_pair's_order": {"agree": 1, "disagree": 0}, "mean_difference": -0.84, "mean_absolute_difference_as_percent_of_the_mean_size": 22.4, "mean_absolute_difference_in_changes_between_members_as_percent_of_their_mean_size": 27.5}}}]}